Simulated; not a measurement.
{"material": "amorphous Al₄₃Si₃₄Y₂₃ oxide", "family": "silicate, aluminate and oxynitride glasses", "design": {"Al": 43, "Mg": 0, "Sr": 0, "La": 0, "Y": 23, "Sc": 0, "Ta": 0, "Ti": 0, "nitrogen": 0}, "nominal_atomic_percent": {"Al": 16.11, "Si": 12.73, "Y": 8.61, "O": 62.55}, "method": "One small cell of this glass, which a learned potential quenched from the melt. r²SCAN in the DFT code relaxed the atoms without spin, in a cell whose volume the potential had set, and HSE06 was run on the result. A gap lies between a cell's highest filled and lowest empty levels at Γ, so tail and defect states count. The formation energy is from the elements' crystals and O₂ and N₂ molecules, with no correction. The quench is many orders of magnitude faster than any real melt's, and the glass has no hydrogen or pores, so a deposited film may be denser or lighter. This composition may crystallise or unmix when it is really melted.", "check_against_measurements": "None of these values has been checked against measurements.", "atoms_in_the_cell": {"Al": 13, "O": 50, "Si": 10, "Y": 7}, "shows_crystalline_order": false, "formation_energy_ev_per_atom": -3.21, "r2scan_gap_ev": 4.484, "hse06_gap_ev": 5.583, "relaxation": {"converged": true, "steps": 5, "energy_change_ev": -0.074, "largest_force_left_ev_per_angstrom": 0.054}, "structure_from_the_learned_potential": {"cubic_cell_side_angstrom": 10.144, "positions_angstrom": {"Al": [[4.908, 9.326, 8.27], [2.009, 9.249, 1.472], [2.644, 1.248, 9.148], [9.073, 4.162, 8.859], [8.335, 6.221, 3.861], [9.621, 4.212, 1.564], [6.731, 8.267, 4.104], [7.905, 1.341, 0.954], [7.353, 9.833, 6.143], [8.068, 8.818, 8.78], [1.004, 0.772, 3.958], [5.202, 5.52, 5.074], [5.6, 2.118, 9.135]], "O": [[4.391, 0.85, 8.789], [1.548, 0.202, 5.687], [1.538, 4.618, 5.71], [2.073, 10.031, 10.048], [6.252, 2.118, 0.644], [8.181, 0.395, 9.575], [7.819, 1.338, 5.455], [8.797, 2.803, 1.029], [0.294, 8.508, 1.431], [5.385, 6.414, 1.249], [2.039, 6.809, 7.826], [5.194, 8.373, 3.053], [4.835, 8.42, 9.737], [2.412, 2.78, 9.936], [9.819, 1.883, 3.623], [7.351, 7.687, 9.944], [7.356, 4.414, 8.87], [9.097, 3.635, 5.41], [10.112, 9.396, 3.855], [2.318, 0.076, 2.932], [10.031, 4.945, 7.57], [9.538, 7.966, 8.284], [8.863, 0.067, 7.242], [9.402, 2.502, 8.395], [4.049, 1.195, 5.794], [6.604, 9.23, 7.723], [8.284, 0.033, 2.033], [2.368, 5.285, 9.937], [9.569, 6.175, 5.155], [3.813, 3.928, 1.76], [9.746, 5.12, 0.043], [4.022, 6.16, 3.584], [1.265, 4.115, 1.968], [2.24, 2.097, 7.512], [2.192, 7.798, 5.352], [5.49, 6.166, 8.703], [2.067, 2.286, 4.619], [6.834, 1.823, 7.858], [7.188, 2.839, 3.668], [8.501, 5.004, 2.653], [4.844, 3.911, 4.326], [2.975, 7.761, 1.691], [6.606, 6.408, 4.38], [4.847, 3.624, 8.458], [8.215, 7.793, 2.956], [6.153, 4.636, 6.46], [3.932, 8.617, 6.976], [5.946, 9.637, 5.022], [8.077, 8.435, 5.398], [3.935, 5.945, 6.305]], "Si": [[10.083, 4.819, 5.942], [4.34, 7.172, 2.334], [2.47, 1.527, 6.013], [6.015, 4.769, 8.082], [8.389, 1.309, 8.185], [5.827, 7.187, 9.955], [2.49, 4.022, 0.815], [8.564, 2.401, 4.447], [3.029, 7.283, 6.641], [9.268, 9.002, 2.509]], "Y": [[2.688, 4.257, 3.801], [6.094, 3.926, 2.143], [0.019, 8.432, 6.058], [5.876, 2.463, 5.625], [2.531, 4.492, 7.864], [0.725, 6.953, 9.662], [3.752, 9.379, 4.623]]}}, "structure_relaxed_by_dft": {"cubic_cell_side_angstrom": 10.144, "positions_angstrom": {"Al": [[4.905, 9.31, 8.268], [2.018, 9.26, 1.474], [2.639, 1.24, 9.15], [9.061, 4.171, 8.862], [8.34, 6.22, 3.874], [9.609, 4.203, 1.562], [6.738, 8.278, 4.113], [7.892, 1.327, 0.964], [7.364, 9.833, 6.157], [8.059, 8.819, 8.775], [1.001, 0.777, 3.953], [5.224, 5.508, 5.081], [5.597, 2.101, 9.128]], "O": [[4.384, 0.841, 8.778], [1.557, 0.202, 5.681], [1.538, 4.632, 5.722], [2.064, 10.019, 10.037], [6.234, 2.11, 0.647], [8.174, 0.396, 9.579], [7.828, 1.339, 5.439], [8.753, 2.81, 1.044], [0.288, 8.516, 1.425], [5.387, 6.42, 1.239], [2.039, 6.809, 7.816], [5.204, 8.376, 3.066], [4.817, 8.41, 9.734], [2.41, 2.784, 9.929], [9.818, 1.889, 3.608], [7.35, 7.673, 9.923], [7.344, 4.388, 8.893], [9.098, 3.641, 5.405], [10.105, 9.405, 3.86], [2.316, 0.092, 2.929], [10.022, 4.955, 7.575], [9.55, 7.983, 8.275], [8.856, 0.07, 7.249], [9.395, 2.509, 8.408], [4.037, 1.207, 5.789], [6.594, 9.224, 7.722], [8.269, 0.033, 2.057], [2.363, 5.295, 9.941], [9.593, 6.179, 5.153], [3.815, 3.939, 1.743], [9.734, 5.128, 0.048], [4.055, 6.149, 3.573], [1.264, 4.112, 1.956], [2.234, 2.092, 7.504], [2.219, 7.784, 5.327], [5.485, 6.152, 8.7], [2.061, 2.312, 4.619], [6.839, 1.827, 7.848], [7.183, 2.84, 3.674], [8.502, 5.004, 2.664], [4.853, 3.896, 4.33], [2.99, 7.778, 1.716], [6.624, 6.414, 4.412], [4.845, 3.613, 8.464], [8.217, 7.79, 2.965], [6.161, 4.622, 6.47], [3.944, 8.596, 6.961], [5.958, 9.664, 5.023], [8.081, 8.43, 5.409], [3.937, 5.936, 6.297]], "Si": [[10.086, 4.82, 5.951], [4.356, 7.177, 2.339], [2.454, 1.538, 5.999], [6.018, 4.752, 8.092], [8.394, 1.312, 8.196], [5.821, 7.184, 9.942], [2.49, 4.029, 0.81], [8.575, 2.401, 4.443], [3.029, 7.271, 6.628], [9.263, 8.999, 2.519]], "Y": [[2.694, 4.284, 3.792], [6.113, 3.911, 2.13], [0.027, 8.428, 6.044], [5.889, 2.436, 5.625], [2.53, 4.493, 7.886], [0.694, 6.973, 9.653], [3.752, 9.391, 4.616]]}}, "run_times": ["a learned potential's quench at 7 K/ps in LAMMPS, 4 melts to a run, 4 runs (398 to 403 atoms): 3,809 to 3,970 s each on 4 vCPUs (AMD EPYC).", "a learned potential's quench of 6 small cells in LAMMPS (80 atoms): 246 s on 4 vCPUs (AMD EPYC).", "r²SCAN relaxation, 6 runs (80 to 83 atoms): 24 to 79 s each on 16 vCPUs (AMD EPYC, Intel Xeon).", "r²SCAN single point, 6 runs (80 to 83 atoms): 5 to 13 s each on 16 vCPUs (AMD EPYC, Intel Xeon).", "HSE06 single point, 6 runs (80 to 83 atoms): 11 to 19 s each on 16 vCPUs (AMD EPYC)."]}